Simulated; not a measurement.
{"formula": "LaPd2GaGe", "space_group": "P4/nmm", "property": "Bader charges", "method": {"name": "r²SCAN, with Bader's analysis of the density", "program": "our DFT code", "known_error": "In our tests on over 100 crystals, our DFT code's and VASP's mean charges of an element differed by 0.01 e in the median, and by about 0.3 e at most, in perchlorates, where our DFT code's match a calculation with all the electrons."}, "notes": ["Sites are numbered by element in the order of the structure's list, and are given only where an element's atoms differ by 0.05 e or more.", "A Bader charge is not an oxidation state: in a salt it's usually smaller, and in an alloy it also counts how the atoms share the space.", "Our own script averages the atoms' charges, and gives any maximum of the density on a bond between two like atoms of a non-metal or metalloid to those atoms.", "Electrons between the atoms, as in an electride, count as an atom's unless the density has a maximum there."], "values": {"mean_charges_e": {"La": 1.61, "Pd": -0.83, "Ga": 0.15, "Ge": -0.1}, "charges_of_unlike_sites_e": {"Pd1": -0.61, "Pd2": -1.05}, "mean_basin_volumes_Å3": {"La": 21.7, "Pd": 20.8, "Ga": 16.3, "Ge": 17.8}}, "structure": {"origin_choice": 2, "cell": {"a": 4.364, "c": 10.234}, "sites": [["La", "2c", 0.25, 0.25, 0.2484], ["Pd", "2a", 0.75, 0.25, 0], ["Pd", "2c", 0.25, 0.25, 0.6291], ["Ga", "2b", 0.75, 0.25, 0.5], ["Ge", "2c", 0.25, 0.25, 0.8716]], "relaxed_in": "r²SCAN", "starting_structure": "a guess, made by putting other elements into another crystal's structure, and relaxing or resizing it with learned potentials"}, "ground_state": {"method": "r²SCAN", "program": "our DFT code", "energy_above_hull_meV_per_atom": 0, "magnetic_order": "none"}, "run_times": {"this_property": ["Our DFT code, r²SCAN single point with Bader charges (10 atoms, 432 k-points): 31 s on 4 vCPUs (AMD EPYC)."]}}